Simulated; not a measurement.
{"title": "Ordered monolayers of R–OH (R = octadecyl) on bare Ru(0001)", "method": "Plane-wave PAW DFT in VASP 6.6.1, at 0 K with no vibrations. rev-vdW-DF2 relaxed the structures, and r²SCAN+rVV10, optB88-vdW and BEEF-vdW are single points on those. The three vdW-DFs use VASP's recommended PAW datasets at 500 eV, and r²SCAN+rVV10 harder ones at 600 eV. The single points have real-space projectors, a dipole correction and on a metal a finer mesh of k-points than the relaxations. Smearing is Gaussian, of 0.15 eV on a metal and otherwise 0.03, and energies are extrapolated to none. At each density, rigid molecules with extended chains were packed from random starts, the learned potential PET-MAD-S with D3 relaxed and varied the best of those, and DFT relaxed the lowest few. The free molecule is the lowest of up to four conformers, with its chain extended.", "known_errors": "This kind of calculation missed our marks against measured monolayers, each of which was compared at its measured density, or else at the one with the lowest energy per molecule. For 33 layers the change of work function was off by 0.5 to 0.6 eV (69 to 87%, by the functional), mostly too negative, which is about as poor as guessing one value. Only 8 of those were measured from a clean face, and there rev-vdW-DF2 was off by 0.4 eV (56%). The tilts of 22 were off by 23° (109%), mostly too large. The thicknesses of 13 were off by 18%, and the densities of 18 by 19%, both mostly too small. The energies are unchecked. A second, harder search of 55 random layers found a packing over 0.1 eV lower for 3 of them, by up to 0.3 eV (16%). It moved their changes of work function, which depend strongly on the packing, by about 0.14 eV (12%) on average, and by up to 1.6 eV. Finer k-points moved 16 layers' energies by at most 0.02 eV (0.3% on average). The layer is a perfect crystal with at most three molecules in its cell, on a flat face. So small a cell can space the heads unevenly, which overstates a layer's crowding. A real layer has disordered chains, domains and pinholes, and may rebuild the face, as thiolates do on Cu, Ag and Au by binding adatoms. The search started from the stated form of the head, with acidic protons free to move, so another form may be lower. No barrier to forming the layer, or to its falling apart, was calculated. The energies leave out the entropy that a gas loses on binding, and any solvent, so they don't by themselves say which density forms. ", "face": {"name": "bare Ru(0001)", "made": "The slab was cut from the bulk crystal, with 4 atomic layers. The lowest 2 are held at the bulk's places. It keeps the lattice constants of r²SCAN+rVV10, and was relaxed again in each layer's own cell."}, "molecule": {"formula": "C₁₈H₃₈O", "smiles": "OCCCCCCCCCCCCCCCCCC", "R": "octadecyl"}, "equation": "R–OH → RO* + ½ H₂", "notation": "* marks what is on the face, and a negative energy is downhill from the clean face and the gas. A tilt is from the face's normal, and the thickness runs from the clean face's highest atom to each molecule's highest, both other than H, and is averaged over the cell's molecules. The change of work function is that of the vacuum level over the face, against that under the slab.", "layers": [{"molecules_per_nm²": 5.29, "area_per_molecule_Å²": 18.9, "molecules_in_the_cell": 1, "k_points": "10×10", "energy_of_the_equation_per_molecule_eV": {"rev-vdW-DF2": -2.14, "r²SCAN+rVV10": -2.17, "optB88-vdW": -2.75, "BEEF-vdW": -1.78}, "energy_per_area_in_rev-vdW-DF2_eV_per_nm²": -11.3, "change_of_work_function_eV": {"rev-vdW-DF2": -2.18, "r²SCAN+rVV10": -2.1, "optB88-vdW": -2.11, "BEEF-vdW": -1.98}, "work_function_of_the_clean_slab_eV": {"rev-vdW-DF2": 5.35, "r²SCAN+rVV10": 5.16, "optB88-vdW": 5.31, "BEEF-vdW": 5.23}, "tilt_of_each_tail_degrees": [2], "thickness_Å": 24.4, "gauche_bonds_within_the_cell's_tails": 0, "each_molecule's_bonds_to_the_face_Å": ["O–Ru 2.16, O–Ru 2.20, O–Ru 2.21"], "packings_relaxed_with_the_potential": 53, "DFT's_other_packings_above_it_eV_per_molecule": [0.07, 0.43]}, {"molecules_per_nm²": 4.54, "area_per_molecule_Å²": 22.0, "molecules_in_the_cell": 2, "k_points": "5×9", "energy_of_the_equation_per_molecule_eV": {"rev-vdW-DF2": -2.22, "r²SCAN+rVV10": -2.37, "optB88-vdW": -2.85, "BEEF-vdW": -1.5}, "energy_per_area_in_rev-vdW-DF2_eV_per_nm²": -10.1, "change_of_work_function_eV": {"rev-vdW-DF2": -1.85, "r²SCAN+rVV10": -1.81, "optB88-vdW": -1.8, "BEEF-vdW": -1.67}, "work_function_of_the_clean_slab_eV": {"rev-vdW-DF2": 5.37, "r²SCAN+rVV10": 5.16, "optB88-vdW": 5.32, "BEEF-vdW": 5.23}, "tilt_of_each_tail_degrees": [39, 39], "thickness_Å": 19.5, "gauche_bonds_within_the_cell's_tails": 0, "each_molecule's_bonds_to_the_face_Å": ["O–Ru 2.17, O–Ru 2.18", "O–Ru 2.17, O–Ru 2.17, O–Ru 2.18"], "packings_relaxed_with_the_potential": 80, "DFT's_other_packings_above_it_eV_per_molecule": [0.0, 0.05]}, {"molecules_per_nm²": 3.97, "area_per_molecule_Å²": 25.2, "molecules_in_the_cell": 1, "k_points": "8×9", "energy_of_the_equation_per_molecule_eV": {"rev-vdW-DF2": -2.28, "r²SCAN+rVV10": -2.36, "optB88-vdW": -2.91, "BEEF-vdW": -1.71}, "energy_per_area_in_rev-vdW-DF2_eV_per_nm²": -9.1, "change_of_work_function_eV": {"rev-vdW-DF2": -1.95, "r²SCAN+rVV10": -1.91, "optB88-vdW": -1.91, "BEEF-vdW": -1.78}, "work_function_of_the_clean_slab_eV": {"rev-vdW-DF2": 5.39, "r²SCAN+rVV10": 5.17, "optB88-vdW": 5.32, "BEEF-vdW": 5.23}, "tilt_of_each_tail_degrees": [46], "thickness_Å": 17.8, "gauche_bonds_within_the_cell's_tails": 0, "each_molecule's_bonds_to_the_face_Å": ["O–Ru 2.17, O–Ru 2.19, O–Ru 2.19"], "packings_relaxed_with_the_potential": 64, "DFT's_other_packings_above_it_eV_per_molecule": [0.11, 0.14]}], "between_the_densities": {"molecules_per_nm²_with_the_lowest_energy_per_molecule": {"rev-vdW-DF2": 3.97, "r²SCAN+rVV10": 4.54, "optB88-vdW": 3.97, "BEEF-vdW": 5.29}, "one_density_is_within_0.05_eV_of_the_lowest_in_every_method": false, "energy_of_each_added_molecule_eV": {"from 3.97 to 4.54 per nm²": {"rev-vdW-DF2": -1.8, "r²SCAN+rVV10": -2.4, "optB88-vdW": -2.4, "BEEF-vdW": 0.0}, "from 4.54 to 5.29 per nm²": {"rev-vdW-DF2": -1.7, "r²SCAN+rVV10": -1.0, "optB88-vdW": -2.2, "BEEF-vdW": -3.5}}, "note": "An added molecule's energy is a small difference between two layers, which magnifies their errors several times."}, "structure_of_one_layer": {"molecules_per_nm²": 4.54, "cell_Å": [[-9.44, 2.336, 0.0], [0.0, -4.671, 0.0], [0.0, 0.0, 48.0]], "atoms_Å": ["Ru -6.74 -0.78 1.00 held", "Ru -5.39 -1.56 3.13 held", "Ru -6.74 -0.78 5.28", "Ru -5.37 -1.55 7.35", "Ru -8.09 1.56 1.00 held", "Ru -6.74 0.78 3.13 held", "Ru -8.09 1.56 5.28", "Ru -6.73 0.78 7.32", "Ru -4.05 -0.78 1.00 held", "Ru -2.70 -1.56 3.13 held", "Ru -4.04 -0.78 5.26", "Ru -2.72 -1.56 7.34", "Ru -5.39 -3.11 1.00 held", "Ru -4.05 0.78 3.13 held", "Ru -5.41 -3.12 5.27", "Ru -4.04 0.82 7.34", "Ru -1.35 -0.78 1.00 held", "Ru 0.00 -1.56 3.13 held", "Ru -1.34 -0.78 5.29", "Ru 0.03 -1.61 7.37", "Ru -2.70 -3.11 1.00 held", "Ru -1.35 -3.89 3.13 held", "Ru -2.69 -3.12 5.26", "Ru -1.35 -3.92 7.33", "Ru 0.00 -3.11 1.00 held", "Ru -8.09 -1.56 3.13 held", "Ru 0.00 -3.11 5.26", "Ru -8.10 -1.53 7.38", "O -8.70 -0.38 9.11", "C -9.74 -0.86 9.96", "C -9.28 -1.86 11.01", "C -10.47 -2.29 11.87", "C -10.15 -3.21 13.04", "C -11.39 -3.60 13.84", "C -11.11 -4.50 15.04", "C -12.37 -4.89 15.82", "C -12.09 -5.78 17.03", "C -13.35 -6.18 17.81", "C -13.06 -7.07 19.01", "C -14.31 -7.46 19.80", "C -14.02 -8.36 21.00", "C -15.27 -8.76 21.78", "C -14.98 -9.65 22.99", "C -16.24 -10.05 23.76", "C -15.96 -10.93 24.98", "C -17.24 -11.33 25.72", "C -16.97 -12.19 26.96", "H -10.57 -1.38 9.36", "H -10.24 0.01 10.43", "H -8.81 -2.72 10.51", "H -8.50 -1.38 11.64", "H -11.22 -2.79 11.21", "H -10.98 -1.39 12.26", "H -9.63 -4.12 12.68", "H -9.43 -2.70 13.72", "H -12.11 -4.12 13.16", "H -11.91 -2.69 14.18", "H -10.59 -5.42 14.71", "H -10.41 -3.98 15.73", "H -12.89 -3.97 16.15", "H -13.08 -5.41 15.14", "H -11.39 -5.27 17.71", "H -11.57 -6.70 16.69", "H -14.05 -6.70 17.13", "H -13.87 -5.26 18.14", "H -12.54 -7.99 18.67", "H -12.35 -6.55 19.69", "H -15.02 -7.98 19.12", "H -14.83 -6.55 20.14", "H -13.49 -9.27 20.66", "H -13.31 -7.84 21.68", "H -15.80 -7.84 22.12", "H -15.98 -9.27 21.10", "H -14.28 -9.13 23.67", "H -14.45 -10.56 22.65", "H -16.77 -9.14 24.08", "H -16.93 -10.58 23.07", "H -15.42 -11.84 24.66", "H -15.28 -10.40 25.67", "H -17.78 -10.42 26.02", "H -17.90 -11.88 25.03", "H -16.43 -13.11 26.70", "H -17.90 -12.48 27.47", "H -16.35 -11.64 27.69", "O -4.04 -2.33 8.89", "C -4.04 -2.41 10.32", "C -5.24 -3.20 10.82", "C -5.11 -3.52 12.31", "C -6.24 -4.39 12.83", "C -6.07 -4.78 14.30", "C -7.19 -5.67 14.83", "C -7.01 -6.07 16.29", "C -8.13 -6.97 16.81", "C -7.97 -7.37 18.28", "C -9.09 -8.26 18.79", "C -8.93 -8.66 20.25", "C -10.05 -9.56 20.76", "C -9.89 -9.96 22.23", "C -11.01 -10.85 22.76", "C -10.82 -11.25 24.22", "C -11.94 -12.13 24.77", "C -11.73 -12.54 26.23", "C -12.89 -13.37 26.78", "H -4.04 -1.38 10.72", "H -3.10 -2.91 10.62", "H -6.17 -2.65 10.61", "H -5.30 -4.14 10.23", "H -5.06 -2.59 12.90", "H -4.14 -4.05 12.48", "H -7.21 -3.87 12.69", "H -6.31 -5.31 12.21", "H -6.01 -3.86 14.92", "H -5.10 -5.29 14.43", "H -8.16 -5.16 14.70", "H -7.25 -6.59 14.21", "H -6.04 -6.58 16.42", "H -6.96 -5.15 16.92", "H -8.18 -7.88 16.19", "H -9.11 -6.46 16.68", "H -7.91 -6.45 18.90", "H -6.99 -7.88 18.41", "H -10.06 -7.75 18.65", "H -9.14 -9.18 18.16", "H -8.88 -7.75 20.88", "H -7.96 -9.18 20.39", "H -11.03 -9.04 20.63", "H -10.11 -10.47 20.14", "H -8.92 -10.47 22.36", "H -9.83 -9.04 22.85", "H -11.08 -11.76 22.13", "H -11.98 -10.33 22.64", "H -9.85 -11.78 24.33", "H -10.74 -10.34 24.84", "H -12.91 -11.60 24.67", "H -12.03 -13.04 24.14", "H -10.79 -13.10 26.31", "H -11.60 -11.63 26.84", "H -13.84 -12.80 26.74", "H -12.71 -13.66 27.83", "H -13.03 -14.29 26.19"]}, "run_times": ["rev-vdW-DF2 relaxation of a molecule in VASP, with the learned potential PET-MAD-S choosing the steps, 2 runs (57 atoms): 377 to 434 s each on 32 vCPUs (AMD EPYC).", "single points of a molecule in VASP, in rev-vdW-DF2, optB88-vdW, BEEF-vdW (57 atoms): 462 s on 32 vCPUs (AMD EPYC).", "single points of a molecule in VASP, in r²SCAN+rVV10 (57 atoms): 810 s on 32 vCPUs (AMD EPYC).", "rev-vdW-DF2 relaxation of a molecule in VASP, with the learned potential PET-MAD-S choosing the steps (2 atoms): 160 s on 8 vCPUs (AMD EPYC).", "single points of a molecule in VASP, in rev-vdW-DF2, optB88-vdW, BEEF-vdW (2 atoms): 206 s on 8 vCPUs (AMD EPYC).", "single points of a molecule in VASP, in r²SCAN+rVV10 (2 atoms): 183 s on 8 vCPUs (AMD EPYC).", "search over packings with the learned potential PET-MAD-S and D3, 2 runs (68 to 72 atoms): 334 to 419 s each on 16 vCPUs (AMD EPYC).", "rev-vdW-DF2 relaxation in VASP, with the learned potential PET-MAD-S choosing the steps, 9 runs (68 to 140 atoms): 1,770 to 8,320 s each on 32 vCPUs (AMD EPYC, Intel Xeon).", "rev-vdW-DF2 relaxation in VASP, with the learned potential PET-MAD-S choosing the steps, 8 runs (12 to 28 atoms): 670 to 5,072 s each on 16 vCPUs (AMD EPYC).", "single points in VASP, in rev-vdW-DF2, optB88-vdW, BEEF-vdW, 4 runs (68 to 140 atoms): 2,169 to 8,733 s each on 32 vCPUs (AMD EPYC).", "single points in VASP, in r²SCAN+rVV10, 6 runs (12 to 140 atoms): 2,171 to 18,181 s each on 32 vCPUs (AMD EPYC, Intel Xeon).", "single points in VASP, in rev-vdW-DF2, with spin, 3 runs (68 to 140 atoms): 846 to 2,583 s each on 32 vCPUs (AMD EPYC).", "single points in VASP, in rev-vdW-DF2, optB88-vdW, BEEF-vdW, 4 runs (12 to 28 atoms): 4,582 to 7,206 s each on 16 vCPUs (AMD EPYC, Intel Xeon).", "search over packings with the learned potential PET-MAD-S and D3 (140 atoms): 814 s on 32 vCPUs (AMD EPYC)."]}